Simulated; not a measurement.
{"material": "R-3m CdCN₂(01-12) on Pnna GeAsSe(001)", "family": "junctions of semiconductors and insulators", "design": {"substrate": "GeAsSe", "film": "CdCN2", "fit": 1}, "method": "One abrupt interface between two stoichiometric slabs in vacuum, at 0 K, with the film strained to the substrate. Indices are on the axes of each space group's standard setting. Each crystal was relaxed beforehand in r²SCAN+rVV10 in VASP. The learned potential PET-MAD ranked its faces and endings, and with D3 chose the arrangement, and but for magnetic metals and some other magnets set the film's thinning and inner displacements and each slab's far face, which DFT holds as they are. r²SCAN+rVV10 in our DFT code (PAW, 480 eV, dipole correction) relaxed up to 6 Å on each side of the interface, and the same atoms of each slab alone, for up to three pairs of endings. The values are those of the pair with the highest work of separation less the cost of its two cuts, which is the potential's less what the bare slabs gain in DFT. Band edges are those of the unstrained bulk crystals in HSE06, plus any spin–orbit shift from r²SCAN in VASP, lined up by the atoms' potentials in each slab's middle, and followed to the interface along any field there.", "check_against_measurements": {"summary": "The valence offsets were compared with published measurements on 103 pairs, whatever face was measured, and the conduction offsets on 40, many of them derived from measured gaps. They were 0.91 and 0.93 eV off (root mean square). Half of the valence offsets were within 0.38 eV, but 19 missed by over 1 eV, and the worst by 3.9 eV. Sorted afterwards, those with a face that is said to be made neutral by a partly filled plane, or with a warning of a field, did no better than predicting no change, and those with a gap of over 6 eV were about 1.2 eV off. The work and the dipole are unchecked. About a fifth of the library was added after this comparison: most of its magnets, ordered alloys and semimetals, every crystal of over 24 atoms, and those with Pr, Nd or a noble gas.", "properties": {"valence offset": {"bar": "missed, with a mean error in a change of 0.92 eV, against a bar of 0.35 and 1.76 for predicting no change", "least_change_taken_as_resolved": "0.95 eV"}, "conduction offset": {"bar": "missed, with a mean error in a change of 0.70 eV, against a bar of 0.35 and 1.42 for predicting no change", "least_change_taken_as_resolved": "0.95 eV"}}}, "known_limit": "Our DFT code often warns that a k-mesh, which is shifted off Γ, lacks the crystal's symmetry. For 107 bulk crystals with that warning, the HSE06 gaps were within 0.1 eV of VASP's. Its effect on the slabs is untested.", "warnings": ["Nothing tests how far the two crystals would react in time, or whether this interface could be grown. Other faces, endings or oxygen contents can give very different values."], "substrate": {"formula": "GeAsSe", "space_group": "Pnna", "lattice_lengths_A": [5.091, 10.189, 11.843], "face": "(001)", "cells_in_the_ending": 1, "outer_planes_before_relaxing": "As₂Se₂, Ge₃ at 1.6 Å, Ge at 1.8 Å", "on_the_relaxed_bare_face": "each element's outermost atom lies at a depth of 0.0 Å for Se, 0.3 Å for As and 1.5 Å for Ge", "hse06_gap_eV": 2.28, "r2scan_rvv10_gap_without_spin_orbit_coupling_eV": 1.83, "spin_orbit_coupling_included": true, "bare_ionisation_energy_eV": 6.04, "bare_electron_affinity_eV": 3.76}, "film": {"formula": "CdCN2", "space_group": "R-3m", "lattice_lengths_A": [3.533, 3.533, 14.586], "face": "(01-12)", "cells_in_the_ending": 1, "outer_planes_before_relaxing": "N, CdC at 0.5 Å, N at 1.0 Å, N at 2.8 Å", "on_the_relaxed_bare_face": "each element's outermost atom lies at a depth of 0.0 Å for N, 0.5 Å for C and 0.6 Å for Cd", "note": "The lattice lengths are the unstrained crystal's, and the bare levels the strained film's.", "hse06_gap_eV": 3.6, "r2scan_rvv10_gap_without_spin_orbit_coupling_eV": 2.73, "spin_orbit_coupling_included": true, "bare_ionisation_energy_eV": 5.94, "bare_electron_affinity_eV": 2.34}, "fit": "3 cells of CdCN₂(01-12) on 1 of GeAsSe(001), with [01-1-1] along [100], in 51.9 Å² and 132 atoms; the film is strained by −3.4% and −3.9% in the plane and +4.8% along its normal", "values": {"valence_offset_eV": 0.18, "conduction_offset_eV": 1.5, "work_of_separation_J_per_m2": 0.31, "shortest_distance_across_A": 3.09, "interface_dipole_eV": 0.08, "alignment": "staggered (type II), with the lower conduction edge in GeAsSe and the higher valence edge in CdCN₂"}, "standard_errors": {}, "definitions": {"valence_offset_eV": "The film's valence edge less the substrate's.", "conduction_offset_eV": "The film's conduction edge less the substrate's.", "work_of_separation_J_per_m2": "The energy to part the interface into two relaxed slabs, with the film still strained.", "shortest_distance_across_A": "The shortest distance between an atom of the substrate and one of the film.", "interface_dipole_eV": "How far joining raises the film's levels against the substrate's, from where a common vacuum level puts them."}, "search": ["the learned potential PET-MAD, with D3's dispersion, relaxed 32 placings, and has a work of separation of 0.26 J/m² for this one", "GeAsSe ends, before relaxing and in one cell of its face, in As₂Se₂, Ge₃ at 1.6 Å, Ge at 1.8 Å", "CdCN₂ ends, before relaxing and in one cell of its face, in N, CdC at 0.5 Å, N at 1.0 Å, N at 2.8 Å"], "other_endings": [], "bonding": "shortest distance across 3.09 Å (N–As, the film's atom first); contacts within 1.17 times their covalent radii and 0.7 Å of both atoms' shortest: none", "structure": {"cell_A": [[5.091, 0.0, 0.0], [0.0, 10.189, 0.0], [0.0, 0.0, 56.0]], "symbols": "Se Se As As Ge Ge Ge Ge As As Se Se Se Se As As Ge Ge Ge Ge As As Se Se Se Se As As Ge Ge Ge Ge As As Se Se Se Se As As Ge Ge Ge Ge As As Se Se N Cd C N N Cd C N N Cd C N N Cd C N N Cd C N N Cd C N N Cd C N N Cd C N N Cd C N N Cd C N N Cd C N N Cd C N N Cd C N N Cd C N N Cd C N N Cd C N N Cd C N N Cd C N N Cd C N N Cd C N N Cd C N", "substrate_atoms": 48, "positions_from_the_learned_potential_A": [[4.74, 1.58, 6.78], [2.9, 8.61, 6.77], [0.4, 5.96, 7.05], [2.15, 4.23, 7.05], [3.82, 10.19, 8.26], [1.52, 7.64, 8.45], [1.03, 2.56, 8.45], [3.82, 5.1, 8.65], [0.41, 9.31, 9.86], [2.15, 0.88, 9.85], [4.72, 3.49, 10.13], [2.92, 6.7, 10.13], [0.36, 6.69, 12.75], [2.18, 3.5, 12.75], [4.69, 0.87, 12.99], [2.95, 9.32, 12.99], [1.27, 5.09, 14.24], [3.6, 2.55, 14.41], [4.04, 7.64, 14.41], [1.27, 0.0, 14.59], [4.69, 4.22, 15.84], [2.95, 5.97, 15.84], [0.36, 8.6, 16.08], [2.18, 1.59, 16.08], [4.73, 1.59, 18.67], [2.91, 8.6, 18.67], [0.4, 5.97, 18.91], [2.15, 4.22, 18.91], [3.82, 0.0, 20.16], [1.5, 7.64, 20.34], [1.05, 2.55, 20.34], [3.82, 5.09, 20.51], [0.4, 9.32, 21.76], [2.15, 0.87, 21.76], [4.73, 3.5, 22.0], [2.91, 6.69, 22.0], [0.36, 6.74, 24.61], [2.19, 3.47, 24.58], [4.68, 0.85, 24.92], [2.94, 9.31, 24.95], [1.27, 5.09, 26.02], [3.58, 2.57, 26.29], [4.07, 7.63, 26.34], [1.26, 10.18, 26.53], [4.73, 4.23, 27.66], [2.92, 5.91, 27.67], [0.37, 8.6, 28.02], [2.11, 1.67, 27.97], [4.95, 0.13, 49.23], [1.21, 8.62, 48.63], [3.84, 0.13, 48.73], [2.71, 0.13, 48.22], [0.9, 1.83, 46.3], [2.37, 0.13, 45.8], [4.9, 8.62, 45.74], [3.82, 8.62, 45.18], [1.88, 0.17, 43.45], [3.36, 8.6, 42.85], [0.82, 0.1, 42.85], [4.85, 0.03, 42.25], [3.03, 1.87, 40.49], [4.51, 0.11, 39.89], [1.96, 8.59, 39.89], [0.9, 8.52, 39.29], [4.17, 0.17, 37.54], [0.56, 8.6, 36.93], [3.11, 0.1, 36.94], [2.04, 0.03, 36.33], [0.11, 1.78, 34.6], [1.57, 0.08, 33.99], [4.12, 8.56, 34.05], [3.04, 8.56, 33.49], [1.2, 0.06, 31.61], [2.69, 8.57, 31.16], [0.07, 0.06, 31.12], [4.05, 0.07, 30.64], [4.95, 3.53, 49.23], [1.21, 1.83, 48.63], [3.84, 3.53, 48.73], [2.71, 3.53, 48.22], [0.9, 5.22, 46.3], [2.37, 3.52, 45.8], [4.9, 1.83, 45.74], [3.82, 1.83, 45.18], [1.88, 3.57, 43.45], [3.36, 1.8, 42.85], [0.82, 3.5, 42.85], [4.85, 3.43, 42.25], [3.03, 5.27, 40.49], [4.51, 3.5, 39.89], [1.96, 1.8, 39.89], [0.9, 1.73, 39.29], [4.17, 3.57, 37.54], [0.56, 1.8, 36.93], [3.11, 3.5, 36.94], [2.04, 3.43, 36.33], [0.11, 5.17, 34.6], [1.56, 3.47, 33.98], [4.11, 1.78, 34.03], [3.03, 1.78, 33.46], [1.18, 3.48, 31.57], [2.65, 1.76, 31.09], [0.04, 3.47, 31.1], [4.02, 3.47, 30.61], [4.95, 6.92, 49.23], [1.21, 5.23, 48.63], [3.84, 6.93, 48.73], [2.71, 6.93, 48.22], [0.9, 8.62, 46.3], [2.37, 6.92, 45.8], [4.9, 5.22, 45.74], [3.82, 5.22, 45.18], [1.88, 6.96, 43.45], [3.36, 5.2, 42.85], [0.82, 6.9, 42.85], [4.85, 6.82, 42.25], [3.03, 8.66, 40.49], [4.51, 6.9, 39.89], [1.96, 5.2, 39.89], [0.9, 5.13, 39.29], [4.17, 6.96, 37.54], [0.56, 5.2, 36.93], [3.11, 6.9, 36.94], [2.04, 6.82, 36.33], [0.12, 8.57, 34.61], [1.57, 6.87, 34.0], [4.12, 5.17, 34.03], [3.03, 5.17, 33.47], [1.22, 6.87, 31.58], [2.68, 5.18, 31.13], [0.09, 6.87, 31.08], [4.07, 6.88, 30.58]], "relaxed_positions_A": [[4.74, 1.58, 6.78], [2.9, 8.61, 6.77], [0.4, 5.96, 7.05], [2.15, 4.23, 7.05], [3.82, 10.19, 8.26], [1.52, 7.64, 8.45], [1.03, 2.56, 8.45], [3.82, 5.1, 8.65], [0.41, 9.31, 9.86], [2.15, 0.88, 9.85], [4.72, 3.49, 10.13], [2.92, 6.7, 10.13], [0.36, 6.69, 12.75], [2.18, 3.5, 12.75], [4.69, 0.87, 12.99], [2.95, 9.32, 12.99], [1.27, 5.09, 14.24], [3.6, 2.55, 14.41], [4.04, 7.64, 14.41], [1.27, 0.0, 14.59], [4.69, 4.22, 15.84], [2.95, 5.97, 15.84], [0.36, 8.6, 16.08], [2.18, 1.59, 16.08], [4.73, 1.59, 18.67], [2.91, 8.6, 18.67], [0.4, 5.97, 18.91], [2.15, 4.22, 18.91], [3.82, 0.0, 20.16], [1.5, 7.64, 20.34], [1.05, 2.55, 20.34], [3.82, 5.09, 20.51], [0.4, 9.32, 21.76], [2.15, 0.87, 21.76], [4.73, 3.5, 22.0], [2.91, 6.69, 22.0], [0.35, 6.74, 24.61], [2.2, 3.47, 24.59], [4.69, 0.86, 24.93], [2.94, 9.32, 24.94], [1.27, 5.09, 26.02], [3.6, 2.57, 26.3], [4.06, 7.63, 26.34], [1.26, 10.18, 26.54], [4.74, 4.25, 27.68], [2.92, 5.92, 27.67], [0.37, 8.58, 28.01], [2.11, 1.67, 27.96], [4.98, 0.13, 49.23], [1.24, 8.62, 48.64], [3.87, 0.13, 48.74], [2.74, 0.13, 48.23], [0.92, 1.83, 46.31], [2.4, 0.13, 45.81], [4.93, 8.62, 45.75], [3.84, 8.62, 45.19], [1.91, 0.17, 43.46], [3.39, 8.6, 42.86], [0.85, 0.1, 42.86], [4.88, 0.03, 42.25], [3.05, 1.87, 40.5], [4.53, 0.1, 39.9], [1.99, 8.59, 39.9], [0.93, 8.52, 39.3], [4.2, 0.17, 37.55], [0.59, 8.6, 36.94], [3.13, 0.1, 36.94], [2.07, 0.03, 36.34], [0.1, 1.78, 34.61], [1.57, 0.08, 34.0], [4.13, 8.56, 34.04], [3.05, 8.56, 33.46], [1.19, 0.06, 31.62], [2.69, 8.56, 31.14], [0.06, 0.07, 31.12], [4.05, 0.07, 30.61], [4.98, 3.53, 49.23], [1.24, 1.83, 48.64], [3.87, 3.53, 48.74], [2.74, 3.53, 48.23], [0.92, 5.22, 46.31], [2.4, 3.52, 45.81], [4.93, 1.83, 45.75], [3.84, 1.82, 45.19], [1.91, 3.57, 43.46], [3.39, 1.8, 42.86], [0.85, 3.5, 42.86], [4.88, 3.43, 42.25], [3.05, 5.27, 40.5], [4.53, 3.5, 39.9], [1.99, 1.8, 39.9], [0.93, 1.73, 39.3], [4.2, 3.57, 37.55], [0.59, 1.8, 36.94], [3.13, 3.5, 36.94], [2.07, 3.43, 36.34], [0.11, 5.17, 34.61], [1.57, 3.47, 33.99], [4.12, 1.78, 34.03], [3.04, 1.78, 33.45], [1.15, 3.48, 31.58], [2.65, 1.76, 31.11], [0.02, 3.47, 31.09], [4.0, 3.47, 30.57], [4.98, 6.92, 49.23], [1.24, 5.23, 48.64], [3.87, 6.93, 48.74], [2.74, 6.93, 48.23], [0.92, 8.62, 46.31], [2.4, 6.92, 45.81], [4.93, 5.22, 45.75], [3.84, 5.22, 45.19], [1.91, 6.96, 43.46], [3.39, 5.2, 42.86], [0.85, 6.9, 42.86], [4.88, 6.82, 42.25], [3.05, 8.66, 40.5], [4.53, 6.9, 39.9], [1.99, 5.2, 39.9], [0.93, 5.13, 39.3], [4.2, 6.96, 37.55], [0.59, 5.2, 36.94], [3.13, 6.9, 36.94], [2.07, 6.82, 36.34], [0.12, 8.56, 34.61], [1.57, 6.87, 34.01], [4.12, 5.17, 34.03], [3.04, 5.17, 33.44], [1.2, 6.87, 31.59], [2.67, 5.18, 31.13], [0.08, 6.87, 31.07], [4.08, 6.87, 30.54]], "largest_force_eV_per_A": 0.054}, "run_times": ["structure search with the learned potential PET-MAD and D3 (132 atoms): 469 s on 16 vCPUs (AMD EPYC).", "r²SCAN+rVV10 potentials and edges of a bulk crystal in our DFT code, 2 runs (4 to 24 atoms): 4 to 32 s each on 16 vCPUs (AMD EPYC, Intel Xeon).", "HSE06 band edges of a bulk crystal in our DFT code (24 atoms): 33 s on 60 vCPUs (Intel Xeon).", "HSE06 band edges of a bulk crystal in our DFT code (4 atoms): 6 s on 16 vCPUs (AMD EPYC).", "r²SCAN+rVV10 relaxation of a slab in our DFT code, 3 runs (48 to 132 atoms): 100 to 219 s each on 16 vCPUs (Intel Xeon).", "r²SCAN+rVV10 single point of a slab in our DFT code, 3 runs (48 to 132 atoms): 44 to 258 s each on 16 vCPUs (Intel Xeon)."]}